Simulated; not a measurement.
{"formula": "Y6Ru5Pt", "space_group": "Immm", "property": "Bader charges", "method": {"name": "r²SCAN, with Bader's analysis of the density", "program": "our DFT code", "known_error": "In our tests on over 100 crystals, our DFT code's and VASP's mean charges of an element differed by 0.01 e in the median, and by about 0.3 e at most, in perchlorates, where our DFT code's match a calculation with all the electrons."}, "notes": ["Sites are numbered by element in the order of the structure's list, and are given only where an element's atoms differ by 0.05 e or more.", "A Bader charge is not an oxidation state: in a salt it's usually smaller, and in an alloy it also counts how the atoms share the space.", "Our own script averages the atoms' charges, and gives any maximum of the density on a bond between two like atoms of a non-metal or metalloid to those atoms.", "Electrons between the atoms, as in an electride, count as an atom's unless the density has a maximum there.", "The values leave out spin–orbit coupling."], "values": {"mean_charges_e": {"Y": 1.55, "Ru": -1.49, "Pt": -1.8}, "charges_of_unlike_sites_e": {"Ru1": -1.45, "Ru2": -1.54, "Ru3": -1.47}, "mean_basin_volumes_Å3": {"Y": 14.3, "Ru": 24.8, "Pt": 27.2}}, "structure": {"cell": {"a": 4.818, "b": 6.811, "c": 14.432}, "sites": [["Y", "4g", 0, 0.2454, 0], ["Y", "8l", 0, 0.2524, 0.3315], ["Ru", "2b", 0, 0.5, 0.5], ["Ru", "4i", 0, 0, 0.166], ["Ru", "4j", 0.5, 0, 0.3333], ["Pt", "2c", 0.5, 0.5, 0]], "relaxed_in": "r²SCAN", "starting_structure": "a guess, made by putting other elements into another crystal's structure, and relaxing or resizing it with learned potentials"}, "ground_state": {"method": "r²SCAN", "program": "our DFT code", "energy_above_hull_meV_per_atom": 20, "magnetic_order": "none"}, "run_times": {"this_property": ["Our DFT code, r²SCAN single point with Bader charges (12 atoms, 432 k-points): 18 s on 16 vCPUs (Intel Xeon)."]}}